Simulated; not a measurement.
{"formula": "Mg3(AsO4)2·8H2O", "space_group": "C2/m", "property": "orbital make-up of the electronic states", "method": {"name": "r²SCAN+rVV10, with Löwdin's projections of the states", "program": "our DFT code", "known_error": "In our tests on 61 crystals, our DFT code and VASP agreed within 0.05 eV on a centre and 1 point on a share nine times in ten, but another choice of orbitals often changes a share by 10 to 60% of itself, and typically moves a centre by 0.1 eV, or by 0.3 for an early metal's d and 0.7 for a metal's p."}, "notes": ["Our DFT code projects the states on free atoms' orbitals, made orthogonal by Löwdin's method, and our own script averages over energy, so counts and shares are approximate.", "A shell's centre is the mean energy of the middle 80% of its filled states, over all its element's atoms, and its marks are the means around their 10% and 90% points. Its count includes its share of the bonds, so a formally empty shell has one too.", "What a shell has below the lowest energy that is counted, as in the 2s bands of N, O and F, is left out, so its count can be short.", "Energies are from the valence-band top, and states are counted down to −12 eV, or −17 for As 4s. A shell may have gaps between its marks, so its centre is a mean and needn't be a level. Weight in a distant band can pull a mark far out, and the centre too.", "The shares of the highest filled and the lowest empty state are means over any states that are degenerate with them. Those within 0.3 eV can differ, since a flatter band nearby can outweigh that state.", "The remaining notes are on the crystal's structure and ground state.", "The gap in r²SCAN+rVV10 is typically 20 to 30% too narrow, by our tests."], "caution": "Some of these results are doubtful; see the notes after them.", "structure": {"cell": {"a": 10.208, "b": 13.061, "c": 4.712, "beta": 105.15}, "sites": [["Mg", "2a", 0, 0, 0], ["Mg", "4g", 0, 0.3831, 0], ["H", "8j", 0.0364, 0.2127, 0.2832], ["H", "8j", 0.1257, 0.2966, 0.489], ["H", "8j", 0.1228, 0.0817, 0.6418], ["H", "8j", 0.1872, 0.1308, 0.9525], ["As", "4i", 0.3158, 0, 0.3758], ["O", "4i", 0.149, 0, 0.3802], ["O", "4i", 0.4079, 0, 0.7285], ["O", "8j", 0.0976, 0.2704, 0.2863], ["O", "8j", 0.0987, 0.1142, 0.812], ["O", "8j", 0.1577, 0.3902, 0.7909]], "relaxed_in": "r²SCAN+rVV10", "starting_structure": "a guess, made by putting other elements into another crystal's structure, and relaxing or resizing it with learned potentials"}, "values": {"filled_shells": {"H 1s": {"electrons_per_atom": 0.4, "centre_eV": -6.61, "lower_mark_eV": -7.6, "upper_mark_eV": -3.8}, "As 4s": {"electrons_per_atom": 0.5, "centre_eV": -7.8, "lower_mark_eV": -8.2, "upper_mark_eV": -6.8}, "As 4p": {"electrons_per_atom": 1.2, "centre_eV": -4.07, "lower_mark_eV": -5.1, "upper_mark_eV": -2.7}, "O 2p": {"electrons_per_atom": 5.1, "centre_eV": -2.74, "lower_mark_eV": -6.9, "upper_mark_eV": -0.4}}, "shares_within_0.3_eV_of_the_valence_band_top_percent": {"O 2p": 98, "the rest": 1}, "shares_within_0.3_eV_of_the_conduction_band_bottom_percent": {"H 1s": 22, "As 4s": 16, "O 2p": 15, "the rest": 47}, "shares_of_the_highest_filled_state_percent": {"O 2p": 98, "the rest": 1}, "shares_of_the_lowest_empty_state_percent": {"H 1s": 23, "As 4s": 15, "O 2p": 12, "the rest": 50}}, "ground_state": {"method": "r²SCAN+rVV10", "program": "our DFT code", "energy_above_hull_meV_per_atom": 0, "magnetic_order": "none"}, "notes_on_the_results": {"notes": ["The rest of the states lies in shells that aren't named, such as most elements' outer s, or in no orbital, as between the atoms. At the conduction-band bottom it is so large that the named shells are a poor description. Most metals' empty p shells aren't projected on, so their neighbours' counts and shares take in part of that weight."]}, "run_times": {"this_property": ["Our DFT code, r²SCAN+rVV10 single point with density of states (37 atoms, 96 k-points, 588-point k-mesh for the density of states): 65 s on 16 vCPUs (Intel Xeon)."]}}